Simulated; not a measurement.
{"series": "Adsorption of the chlorosilanes on β-Si₃N₄(0001) with 6.0 OH and 6.0 NH per nm²", "what_changes": "the number of Cl", "about": "These values are gathered from the members' own records, and the series may have further members that aren't given here. A pair of members is compared in the methods that have both. The methods disagree on it if two put it in opposite orders, each by more than any stated margin, and it's otherwise too close to tell if one is within that margin. Signs are counted likewise. A percentage is null where the mean size is within the margin. Agreement between methods doesn't show that they're right.", "quantities": [{"quantity": "adsorption energy, in eV", "methods_and_checks": ["Plane-wave PAW DFT, with one adsorbate in a periodic slab's cell. A learned potential proposed the poses, r²SCAN+rVV10 relaxed the best, and the other functionals took its lowest structure, which they relaxed again on metals and left as it was elsewhere, so another form may be lower in them. Each value is for the lowest structure found in which the adsorbate stays whole, counted from the clean slab and the free adsorbate, and is negative for binding. A member that reacted in every start, or in effect in its lowest structure, is missing. Reactions weren't searched for and no barrier was calculated, so a member with no remark on a lower product may be only metastable too. Members can also differ in their cell, as each one's coverage shows, and unlike surfaces in their slab's thickness and in how fully they're ended."], "members": [{"member": "SiH4", "note": "0.7 per nm²; no bond to the surface; counted from a metastable form of the clean slab; its class is unchecked against measurements", "r²SCAN+rVV10": -0.28, "rev-vdW-DF2": -0.23, "RPBE-D3": -0.26, "HSE06-D3": -0.33, "ωB97M-V": -0.32}, {"member": "SiH2Cl2", "note": "0.7 per nm²; no bond to the surface; counted from a metastable form of the clean slab; its class is unchecked against measurements", "r²SCAN+rVV10": -0.42, "rev-vdW-DF2": -0.32, "RPBE-D3": -0.38, "HSE06-D3": -0.48, "ωB97M-V": -0.48}, {"member": "SiHCl3", "note": "0.7 per nm²; no bond to the surface; counted from a metastable form of the clean slab; its class is unchecked against measurements", "r²SCAN+rVV10": -0.47, "rev-vdW-DF2": -0.35, "RPBE-D3": -0.42, "HSE06-D3": -0.54, "ωB97M-V": -0.53}, {"member": "SiCl4", "note": "0.7 per nm²; no bond to the surface; counted from a metastable form of the clean slab; its class is unchecked against measurements", "r²SCAN+rVV10": -0.41, "rev-vdW-DF2": -0.34, "RPBE-D3": -0.37, "HSE06-D3": -0.48, "ωB97M-V": -0.45}], "agreement": {"margin": 0.05, "all methods": {"on_each_member's_sign": {"agree": 4, "disagree": 0}, "on_each_pair's_order": {"agree": 3, "disagree": 0, "too_close_to_tell": 3}}, "rev-vdW-DF2 against r²SCAN+rVV10": {"on_each_member's_sign": {"agree": 4, "disagree": 0}, "on_each_pair's_order": {"agree": 3, "disagree": 0, "too_close_to_tell": 3}, "mean_difference": 0.085, "mean_absolute_difference_as_percent_of_the_mean_size": 21.5, "mean_absolute_difference_in_changes_between_members_as_percent_of_their_mean_size": 41.4}, "RPBE-D3 against r²SCAN+rVV10": {"on_each_member's_sign": {"agree": 4, "disagree": 0}, "on_each_pair's_order": {"agree": 3, "disagree": 0, "too_close_to_tell": 3}, "mean_difference": 0.0375, "mean_absolute_difference_as_percent_of_the_mean_size": 9.5, "mean_absolute_difference_in_changes_between_members_as_percent_of_their_mean_size": 15.5}, "HSE06-D3 against r²SCAN+rVV10": {"on_each_member's_sign": {"agree": 4, "disagree": 0}, "on_each_pair's_order": {"agree": 4, "disagree": 0, "too_close_to_tell": 2}, "mean_difference": -0.0625, "mean_absolute_difference_as_percent_of_the_mean_size": 15.8, "mean_absolute_difference_in_changes_between_members_as_percent_of_their_mean_size": 12.1}, "ωB97M-V against r²SCAN+rVV10": {"on_each_member's_sign": {"agree": 4, "disagree": 0}, "on_each_pair's_order": {"agree": 4, "disagree": 0, "too_close_to_tell": 2}, "mean_difference": -0.05, "mean_absolute_difference_as_percent_of_the_mean_size": 12.7, "mean_absolute_difference_in_changes_between_members_as_percent_of_their_mean_size": 13.8}}}]}